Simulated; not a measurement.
{"reaction": "Rh(CH2CHCH2)(CO)2 + SiH2Cl2 → Rh(CH2CHCH2)(SiH2Cl)Cl(CO)2", "what": "Oxidative addition in the gas: the metal inserts into the Si–Cl bond of SiH2Cl2.", "abbreviations": {"CH2CHCH2": "allyl"}, "about": "One reaction of two uncharged molecules in the gas. The first is a precursor for atomic layer or chemical vapour deposition, a fragment of one or the product of its earlier exchanges, and the other a co-reactant, etchant, by-product or radical that it may meet. Such reactions run where doses overlap, and are only analogues of those on a surface. The reaction was listed by rule, so the same pair may react faster in another way, and its molecules may never have been made. Each is taken as a monomer, though some, such as BH3 and many of Al's, dimerise. Formulas show which atoms are joined, and no multiple bonds.", "method": {"program": "PySCF 2.15.1, in Gaussian basis sets with density fitting. Elements beyond Kr have scalar-relativistic core potentials, and lighter ones no relativity.", "search": "The learned potential OrbMol-v2 searched each molecule's shapes, conformers and spins. It sought the path from random guesses with the bonds half made, and by drawing the free molecules together, and followed each saddle down on both sides. Isomers of one complex are taken to interconvert freely.", "structures": "The lowest few forms of each molecule and the lowest path's saddles were relaxed in ωB97X-D3(BJ), in def2-TZVP with def2-SVP on C and H. So were that path's intermediates, and the reactants' complex and the deepest one where the potential binds them by over 34 kJ/mol, in one whole spin. That functional also gave the harmonic vibrations (by finite differences), the dipoles, the Mayer bond orders and the Hirshfeld charges, whose free atoms are spherical, spin-restricted Hartree–Fock ones.", "energies": "Single points on those structures in def2-TZVPD, with no counterpoise correction. ωB97M-V is the main method, and each molecule has the spin that is lowest in it. Open shells are unrestricted, and so is a singlet saddle, pair's complex or molecule with a partly filled d shell, where ωB97X-D3(BJ) finds that lower. Those states were tested for stability only in that functional, from which the others start. The d⁰ molecules of Cr, Ru and Os were tested too, unless a doubt says otherwise, but are taken as open shells only where all four functionals prefer that by 8 kJ/mol or more, since exact exchange favours it. Other singlet molecules are restricted and untested. r²SCAN has no exact exchange, and usually puts barriers too low. Spin–orbit coupling is left out, but for the levels of free O, OH and halogen atoms, which are from separate first-order PBE0 runs in our DFT code.", "thermal_terms": "Ideal gases at 1 bar, of rigid rotors with unscaled harmonic vibrations, each in one conformer. The entropy of modes under about 100 cm⁻¹ is damped by Grimme's formula. All the methods share these terms.", "rates": "Transition-state theory from the free reactants over each saddle, with Eckart's tunnelling. That is in series with their meeting, as hard spheres 5 Å across, and with the products' parting, by detailed balance with such a meeting (or for a single product, with its falling apart at kT/h). They're forward rates, in the limit of high pressure, with any complex in a steady state. An error of 10 kJ/mol changes one eightfold at 300 °C. The shared entropies' error can be tenfold too, and isn't in the spread."}, "known_errors": ["Against measurements on small molecules, ωB97M-V missed three of our five marks. Its reaction enthalpies are off by 7 kJ/mol on average (8%) in 27 cases with no transition metal, which passed, and by 20 (24%) in 14 with one, which missed. Its 16 rates of abstraction are off threefold on average, which passed. Its 12 other rates are off twentyfold, and their changes between like cases by 106%, which missed. The worst are its only two of transition metals: Ti(NMe2)4 with NH3 is ten million times too slow, for no known reason, and Fe(CO)4 with H2, which changes spin, 20,000 times too fast. Its 20 activation energies are off by 7 kJ/mol (42%), which missed. In that order CCSD(T), which lacks that Ti case, is off by 6%, 16%, elevenfold, eightfold and 21%. Four more cases have no calculated rate. Nearly all the rates are of silanes and germanes, and none is of Mo, W, Ru, Rh or Ir, nor of an exchange between centres, a silylation, an addition to an oxo or a transfer of O.", "In 47 random cases with a rate, most of them small, a separate search from other random starts gave one over ten times higher in 1 (2%), by 300,000 times, and over ten times lower in 2.", "DFT refines only the potential's lowest saddle for a stage, unless that fails. "], "molecules": {"Rh(CH2CHCH2)(CO)2": {"spin": "singlet", "charges_e": ["Rh +0.16"], "dipole_D": 2.03, "symmetry_number": 1}, "SiH2Cl2": {"spin": "singlet", "reacting_bonds": ["Si–Cl 2.04 Å, order 1.18"], "charges_e": ["Si +0.35"], "dipole_D": 1.23, "symmetry_number": 2}, "Rh(CH2CHCH2)(SiH2Cl)Cl(CO)2": {"search": "This form is from a further search, which made its ligands change places. It's 9 kJ/mol under the first search's in ωB97M-V, from which the path was sought.", "spin": "singlet", "reacting_bonds": ["Rh–Si 2.32 Å, order 0.86", "Rh–Cl 2.46 Å, order 0.82"], "charges_e": ["Rh +0.29"], "dipole_D": 3.68, "symmetry_number": 1}}, "the_parted_bond_in_the_product": "Si–Cl 4.77 Å, order 0.07", "reaction_enthalpy_at_298_K_kJ_mol": {"ωB97M-V": 9.7, "PW6B95-D3(BJ)": 18.8, "PBE0-D3(BJ)": 12.0, "r²SCAN-D4": 8.2, "range": "10.6 kJ/mol, 87% of their mean size", "signs": "agree"}, "of_which_zero_point_kJ_mol": 7.0, "reaction_entropy_at_298_K_J_mol_K": -179.1, "ωB97M-V_reaction_free_energy_at_1_bar_kJ_mol": {"100 °C": 77.1, "200 °C": 95.7, "300 °C": 114.2, "400 °C": 132.5}, "paths": [{"whole_spin": "singlet", "tries": 288, "path": "The lowest found. A lower one may exist.", "stages": [{"saddle_between": "the reactants' complex and the product, by descents in DFT", "imaginary_mode_cm-1": "130i", "enthalpy_over_the_free_reactants_at_298_K_kJ_mol": {"ωB97M-V": 67.0, "PW6B95-D3(BJ)": 66.9, "PBE0-D3(BJ)": 63.5, "r²SCAN-D4": 58.1, "range": "8.9 kJ/mol, 14% of their mean size", "signs": "agree"}, "of_which_zero_point_kJ_mol": 4.3, "entropy_at_298_K_J_mol_K": -185.6, "parting": ["Si–Cl 2.21 Å, order 0.79"], "forming": ["Rh–Si 2.57 Å, order 0.48", "Rh–Cl 2.52 Å, order 0.42"], "charge_on_the_first_reactants_atoms_e": 0.21, "structure_Å": "Rh 0.00 0.00 0.00; C -1.53 0.68 -1.61; H -2.52 1.05 -1.33; H -1.50 -0.22 -2.22; C -0.43 1.53 -1.54; H -0.56 2.53 -1.12; C 0.90 1.00 -1.67; H 1.08 0.20 -2.39; H 1.74 1.68 -1.52; C -1.25 -0.68 1.32; O -1.98 -1.06 2.10; C 1.09 0.98 1.17; O 1.72 1.65 1.84; Cl 1.67 -1.81 2.44; Si 1.70 -1.89 0.34; H 2.84 -1.14 -0.21; H 2.02 -3.34 0.28; Cl 0.20 -2.18 -1.25"}]}], "rates": {"°C": [100, 200, 300, 400], "log10_rate_constant_cm3_per_molecule_and_s": {"ωB97M-V": [-25.5, -23.4, -22.0, -20.9], "PW6B95-D3(BJ)": [-25.5, -23.4, -22.0, -20.9], "PBE0-D3(BJ)": [-25.0, -23.0, -21.6, -20.7], "r²SCAN-D4": [-24.3, -22.4, -21.2, -20.3], "range": [1.2, 1.0, 0.8, 0.6]}, "ωB97M-V_log10_chance_per_collision": [-16.0, -13.9, -12.5, -11.5], "ωB97M-V_limited_at_300_°C_by": "a saddle", "ωB97M-V_tunnelling_factor_at_the_highest_saddle": [1.0, 1.0, 1.0, 1.0]}, "doubts": ["A single product has to lose its energy in collisions, so at a reactor's low pressure the rate can be far lower, or the product may fall apart in another way.", "Some of these results are doubtful; see the notes after them."], "notes_on_the_results": {"doubts": ["The product's values are for its lowest isomer, whose new ligands are 174° apart. The path may end in a higher isomer that has them side by side, and no way between the two was sought."]}, "run_times": ["search over shapes, conformers and spins, with the learned potential OrbMol-v2, 3 runs (5 to 18 atoms): 13 to 140 s each on 4 vCPUs (AMD EPYC, Intel Xeon).", "ωB97X-D3(BJ) relaxations and vibrations, and single points in four functionals, in PySCF (13 atoms): 844 s on 8 vCPUs (Intel Xeon).", "ωB97X-D3(BJ) relaxations and vibrations, and single points in four functionals, in PySCF (5 atoms): 66 s on 4 vCPUs (AMD EPYC).", "ωB97X-D3(BJ) relaxations and vibrations, and single points in four functionals, in PySCF, 2 runs (18 atoms): 2,059 to 3,331 s each on 16 vCPUs (AMD EPYC).", "search for a reaction's path, with the learned potential OrbMol-v2, 2 runs (18 atoms): 727 to 904 s each on 16 vCPUs (AMD EPYC, Intel Xeon).", "ωB97X-D3(BJ) saddle search and vibrations, and single points in four functionals, in PySCF, 2 runs (18 atoms): 1,517 to 4,541 s each on 16 vCPUs (AMD EPYC).", "ωB97X-D3(BJ) relaxation of a complex, its vibrations, and single points in four functionals, in PySCF (18 atoms): 2,816 s on 16 vCPUs (AMD EPYC).", "search for forms with the ligands in other places, with the learned potential OrbMol-v2 (18 atoms): 57 s on 4 vCPUs (Intel Xeon)."]}